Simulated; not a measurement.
{"formula": "Sc8PdAu2", "space_group": "C2/m", "property": "orbital make-up of the electronic states", "method": {"name": "r²SCAN, with Löwdin's projections of the states", "program": "our DFT code", "known_error": "In our tests on 61 crystals, our DFT code and VASP agreed within 0.05 eV on a centre and 1 point on a share nine times in ten, but another choice of orbitals often changes a share by 10 to 60% of itself, and typically moves a centre by 0.1 eV, or by 0.3 for an early metal's d and 0.7 for a metal's p."}, "notes": ["Our DFT code projects the states on free atoms' orbitals, made orthogonal by Löwdin's method, and our own script averages over energy, so counts and shares are approximate.", "A shell's centre is the mean energy of the middle 80% of its filled states, over all its element's atoms, and its marks are the means around their 10% and 90% points. Its count includes its share of the bonds, so a formally empty shell has one too.", "Energies are from the Fermi level, and states are counted down to −12 eV, or −17 for Sc 3d. A shell may have gaps between its marks, so its centre is a mean and needn't be a level. Weight in a distant band can pull a mark far out, and the centre too.", "Densities of states are of both spins, and are converged to about 5%, except beside narrow peaks and in dips. Those at the Fermi level are averaged over about 0.1 eV, so beside a steep edge they take in its tail.", "The rest of the states lies in shells that aren't named, such as most elements' outer s, or in no orbital, as between the atoms. Most metals' empty p shells aren't projected on, so their neighbours' counts and shares take in part of that weight.", "The d shell of Sc is wide enough to take in part of the neighbours' states, so its weight in the filled states and at the Fermi level can be too high.", "These states are calculated without spin–orbit coupling, which would split Au 5d."], "caution": "The crystal's structure or ground state is in some doubt; see the notes after the results.", "values": {"filled_shells": {"Sc 3d": {"electrons_per_atom": 1.9, "centre_eV": -1.46, "lower_mark_eV": -4.7, "upper_mark_eV": -0.3}, "Pd 4d": {"electrons_per_atom": 9.2, "centre_eV": -3.92, "lower_mark_eV": -4.1, "upper_mark_eV": -3.6}, "Au 5d": {"electrons_per_atom": 9.5, "centre_eV": -5.43, "lower_mark_eV": -5.6, "upper_mark_eV": -5.2}}, "states_at_the_fermi_level_per_eV_per_atom": 0.44, "mean_states_per_eV_per_atom_in_ranges_from_the_fermi_level": {"−1.5 to 0 eV": 0.8, "−0.3 to 0 eV": 0.52, "0 to 0.3 eV": 0.75, "0 to 1.5 eV": 1.45}, "shares_at_the_fermi_level_percent": {"Sc 3d": 78, "Pd 4d": 4, "Au 5d": 2, "the rest": 15}, "states_at_the_fermi_level_per_eV_per_atom_of_its_element": {"Sc 3d": 0.47, "Pd 4d": 0.21, "Au 5d": 0.055}}, "structure": {"cell": {"a": 16.133, "b": 4.792, "c": 6.447, "beta": 108.37}, "sites": [["Sc", "4i", 0.093, 0, 0.4489], ["Sc", "4i", 0.1639, 0, 0.9621], ["Sc", "4i", 0.3026, 0, 0.7009], ["Sc", "4i", 0.474, 0, 0.2226], ["Pd", "2a", 0, 0, 0], ["Au", "4i", 0.3163, 0, 0.2941]], "relaxed_in": "r²SCAN", "starting_structure": "a guess, made by putting other elements into a known structure and scaling its cell"}, "ground_state": {"method": "r²SCAN", "program": "our DFT code", "energy_above_hull_meV_per_atom": 36, "magnetic_order": "antiferromagnetic", "kind_of_order_is_decided_in_this_method": false}, "notes_on_the_results": {"notes": ["Within 1.5 eV of the Fermi level the density of states, per eV and atom and averaged over about 0.1 eV, is highest (2.14) at +0.85 eV. Within 1.5 eV of the Fermi level it is lowest (0.38) at the lower end of that range.", "The remaining notes are on the crystal's structure and ground state.", "The magnetic order is undecided, since the lowest states are too close to rank with confidence. DFT often gives a metal weak moments that the real one lacks, so this one's may not be real."]}, "run_times": {"this_property": ["Our DFT code, r²SCAN single point with density of states (22 atoms, 144 k-points, 700-point k-mesh for the density of states, spin-polarised): 6.8 min on 16 vCPUs (Intel Xeon)."]}}